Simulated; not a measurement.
{"formula": "KBeH3", "space_group": "P2_1/c", "property": "orbital make-up of the electronic states", "method": {"name": "r²SCAN, with Löwdin's projections of the states", "program": "our DFT code", "known_error": "In our tests on 61 crystals, our DFT code and VASP agreed within 0.05 eV on a centre and 1 point on a share nine times in ten, but another choice of orbitals often changes a share by 10 to 60% of itself, and typically moves a centre by 0.1 eV, or by 0.3 for an early metal's d and 0.7 for a metal's p."}, "notes": ["Our DFT code projects the states on free atoms' orbitals, made orthogonal by Löwdin's method, and our own script averages over energy, so counts and shares are approximate.", "A shell's centre is the mean energy of the middle 80% of its filled states, over all its element's atoms, and its marks are the means around their 10% and 90% points. Its count includes its share of the bonds, so a formally empty shell has one too.", "Energies are from the valence-band top, and states are counted down to −12 eV, or −17 for K 3p. A shell may have gaps between its marks, so its centre is a mean and needn't be a level. Weight in a distant band can pull a mark far out, and the centre too.", "The shares of the highest filled and the lowest empty state are means over any states that are degenerate with them. Those within 0.3 eV can differ, since a flatter band nearby can outweigh that state.", "The remaining notes are on the crystal's structure and ground state.", "The gap in r²SCAN is typically 20 to 30% too narrow, by our tests."], "caution": "Some of these results are doubtful; see the notes after them.", "structure": {"cell": {"a": 5.908, "b": 4.803, "c": 10.596, "beta": 116.39}, "sites": [["K", "4e", 0.2252, 0.2418, 0.1805], ["Be", "4e", 0.3654, 0.6566, 0.9671], ["H", "4e", 0.2618, 0.7433, 0.3271], ["H", "4e", 0.2594, 0.7505, 0.5557], ["H", "4e", 0.3559, 0.1547, 0.4631]], "relaxed_in": "r²SCAN", "starting_structure": "a guess, made by putting other elements into another crystal's structure, and relaxing or resizing it with learned potentials"}, "values": {"filled_shells": {"K 3p": {"electrons_per_atom": 6.0, "centre_eV": -12.37, "lower_mark_eV": -12.5, "upper_mark_eV": -12.3}, "H 1s": {"electrons_per_atom": 1.1, "centre_eV": -1.77, "lower_mark_eV": -4.8, "upper_mark_eV": -0.6}}, "shares_within_0.3_eV_of_the_valence_band_top_percent": {"H 1s": 68, "the rest": 32}, "shares_within_0.3_eV_of_the_conduction_band_bottom_percent": {"H 1s": 2, "the rest": 98}, "shares_of_the_highest_filled_state_percent": {"H 1s": 69, "the rest": 31}, "shares_of_the_lowest_empty_state_percent": {"the rest": 100}}, "ground_state": {"method": "r²SCAN", "program": "our DFT code", "energy_above_hull_meV_per_atom": 0, "magnetic_order": "none"}, "notes_on_the_results": {"notes": ["The highest energy at which K 3p holds most of the states is −12.26 eV, and the next band begins 6.45 eV above that.", "The rest of the states lies in shells that aren't named, such as most elements' outer s, or in no orbital, as between the atoms. At the conduction-band bottom it is so large that the named shells are a poor description. Most metals' empty p shells aren't projected on, so their neighbours' counts and shares take in part of that weight."]}, "run_times": {"this_property": ["Our DFT code, r²SCAN single point with density of states (20 atoms, 75 k-points, 720-point k-mesh for the density of states): 21 s on 16 vCPUs (Intel Xeon)."]}}